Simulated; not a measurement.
{"property": "segregation of a dopant, solute or vacancy to a planar fault", "host": "C", "host_structure": "diamond-cubic", "fault": "coherent twin boundary on (1 1 1)", "guest": "B on a site of C, at a charge of −1", "series": ["Guests on sites of C at the coherent twin boundary on (1 1 1) in diamond-cubic C"], "definition": "A segregation energy is that of the cell with the guest at a site, less that with it at the reference, 9.0 Å from the fault's middle. A negative one means that the fault binds the guest. The cell has a uniform background of opposite charge, and no free carriers. The record is for this charge alone, which needn't be the stable one.", "method": "r²SCAN, with plane waves and PAW, in a fixed periodic cell of 432 sites, in which the faults lie 19 Å apart and the guest 8.7 Å from its images. The learned potential PET-MAD, which knows no charge, relaxed 24 starts, with the guest or its neighbours pushed off each site. r²SCAN relaxed every atom, from each ideal site, shaken and without symmetry. The plane waves faded out smoothly about a cutoff of 390 eV, with Gaussian smearing of 0.01 eV, and energies are taken to zero width. The k-mesh was 3×3×1, shifted off Γ. The DFT code's search for lower electronic states ran on each final structure, and included magnetic ones. HSE06 and PBEsol repeated the main sites as single points on r²SCAN's structures, at 390 and 390 eV. The structures were scaled by 0.998 for PBEsol, which brings the pure host to that functional's own volume. There is no spin–orbit coupling, and no vibration or temperature. Neighbours are listed out to 1.88 Å, or to 1.22 times the nearest one's distance if that is more.", "known_errors": "No segregation energy has been checked against a measurement. Wider or longer cells moved ten guests' energies by 0.003 eV (3%) on average, and at most by 0.019. A search with about three times the starts, and harder shakes, changed one of 32 cases drawn at random by over 0.01 eV: an interstitial H, by 0.08. None of those guests had a lone pair.", "segregation_energy_on_the_site_nearest_the_fault's_middle_eV": {"r2SCAN": -0.073, "HSE06": -0.075, "PBEsol": -0.075}, "agreement": "The methods agree on the sign. They span 0.002, or 3% of their mean size.", "sites": [{"height_ang": -0.78, "segregation_energy_eV": {"r2SCAN": -0.073, "HSE06": -0.075, "PBEsol": -0.075}, "r2SCAN": {"without_the_guest": {"stacking": "hexagonal", "neighbours_ang": "3 C at 1.543, 1 C at 1.565", "bader_charge_e": -0.01}, "neighbours_ang": "3 C at 1.580, 1 C at 1.603", "move_off_the_site_ang": 0.0, "bader_charge_e": 1.99, "gap_on_a_mesh_that_misses_the_band_edges_eV": 3.14}}, {"height_ang": -1.3, "segregation_energy_eV": {"r2SCAN": -0.029, "HSE06": -0.029, "PBEsol": -0.027}, "r2SCAN": {"without_the_guest": {"stacking": "cubic", "neighbours_ang": "4 C at 1.542", "bader_charge_e": 0.01}, "neighbours_ang": "4 C at 1.581", "move_off_the_site_ang": 0.0, "bader_charge_e": 2.0, "gap_on_a_mesh_that_misses_the_band_edges_eV": 3.13}}, {"height_ang": -2.84, "segregation_energy_eV": {"r2SCAN": 0.0}, "r2SCAN": {"without_the_guest": {"stacking": "cubic", "neighbours_ang": "4 C at 1.541", "bader_charge_e": 0.0}, "neighbours_ang": "4 C at 1.578", "move_off_the_site_ang": 0.0, "bader_charge_e": 2.0, "gap_on_a_mesh_that_misses_the_band_edges_eV": 3.15}}, {"height_ang": -3.35, "segregation_energy_eV": {"r2SCAN": 0.001}, "r2SCAN": {"without_the_guest": {"stacking": "cubic", "neighbours_ang": "4 C at 1.542", "bader_charge_e": 0.0}, "neighbours_ang": "4 C at 1.579", "move_off_the_site_ang": 0.0, "bader_charge_e": 2.0, "gap_on_a_mesh_that_misses_the_band_edges_eV": 3.14}}, {"height_ang": -7.46, "segregation_energy_eV": {"r2SCAN": 0.0}, "r2SCAN": {"without_the_guest": {"stacking": "cubic", "neighbours_ang": "4 C at 1.541", "bader_charge_e": 0.0}, "neighbours_ang": "4 C at 1.579", "move_off_the_site_ang": 0.0, "bader_charge_e": 2.0, "gap_on_a_mesh_that_misses_the_band_edges_eV": 3.09}}, {"height_ang": -9.01, "role": "the reference", "stands_at_eV": 0.0, "r2SCAN": {"without_the_guest": {"stacking": "cubic", "neighbours_ang": "4 C at 1.541", "bader_charge_e": 0.0}, "neighbours_ang": "4 C at 1.579", "move_off_the_site_ang": 0.0, "bader_charge_e": 2.0, "gap_on_a_mesh_that_misses_the_band_edges_eV": 3.08}}], "clean_fault_r2SCAN": {"energy_mJ_per_m2": 122, "expansion_along_the_normal_ang": 0.028, "volume_for_each_site_ang3": 5.65}, "perfect_crystal_r2SCAN": {"space_group": "Fd-3m (227)", "unstrained_cell_to_which_the_indices_refer": {"a_ang": 3.56, "b_ang": 3.56, "c_ang": 3.56, "alpha": 90.0, "beta": 90.0, "gamma": 90.0}, "bulk_modulus_at_fixed_shape_and_sites_GPa": 452, "unstrained_gap_eV": 4.36}, "structures_r2SCAN": {"about": "The atoms are those nearest the guest, in Å from it, with z along the fault's normal.", "cell_ang": [[7.551, -4.36, 0.0], [0.0, 8.72, 0.0], [0.0, 0.0, 37.051]], "at_a_height_of_-0.78_ang": ["B 0.000 0.000 0.000", "C -1.289 0.744 -0.530", "C 0.000 -1.488 -0.530", "C 1.289 0.744 -0.530", "C 0.000 0.000 1.603", "C 1.270 2.181 -0.008", "C 2.524 0.010 -0.008", "C -1.254 -2.191 -0.008", "C 1.254 -2.191 -0.008", "C -2.524 0.009 -0.008", "C -1.270 2.181 -0.008", "C -1.269 0.733 -2.059", "C 0.000 -1.465 -2.059", "C 1.269 0.733 -2.059", "C -1.255 0.725 2.094", "C 0.000 -1.450 2.094", "C 1.255 0.725 2.094"], "at_the_reference": ["B 0.000 0.000 0.000", "C 1.289 0.744 -0.525", "C 0.000 -1.488 -0.525", "C -1.289 0.744 -0.525", "C 0.000 0.000 1.581", "C 1.269 0.733 -2.055", "C 1.269 2.181 -0.006", "C 2.524 0.008 -0.006", "C -1.254 -2.190 -0.006", "C 0.000 -1.465 -2.055", "C 1.254 -2.190 -0.006", "C -2.524 0.008 -0.006", "C -1.269 0.733 -2.055", "C -1.269 2.181 -0.006", "C -1.255 -0.725 2.067", "C 1.255 -0.725 2.067", "C 0.000 1.449 2.067"]}, "run_times": ["r²SCAN relaxation of the perfect crystal, in the DFT code (2 atoms): 6 s on 8 vCPUs (AMD EPYC).", "r²SCAN relaxation of a fault, with single points of it and of the perfect crystal, in the DFT code (36 atoms): 49 s on 16 vCPUs (AMD EPYC).", "a search of a guest's sites and forms on the learned potential PET-MAD (432 atoms): 503 s on 16 vCPUs (AMD EPYC).", "r²SCAN runs of the wide cell without a guest, in the DFT code, 2 runs (432 atoms): 41 to 302 s each on 16 vCPUs (AMD EPYC, AMD EPYC 9755).", "r²SCAN relaxation and single point of a guest at one site, in the DFT code, 6 runs (432 atoms): 437 to 1,734 s each on 16 vCPUs (AMD EPYC, AMD EPYC 9755, Intel Xeon).", "HSE06 single points on r²SCAN's structures, in the DFT code (432 atoms): 95 s on one H100.", "PBEsol search for the perfect crystal's volume, in the DFT code (2 atoms): 3 s on 8 vCPUs (AMD EPYC).", "PBEsol single points on r²SCAN's structures, in the DFT code, 3 runs (432 atoms): 223 to 317 s each on 16 vCPUs (AMD EPYC, Intel Xeon, Intel Xeon 6975P-C)."]}